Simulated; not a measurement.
{"formula": "LaZn3N3", "space_group": "P6_3/mmc", "property": "phonon spectrum", "method": {"name": "harmonic phonons by finite displacements in r²SCAN", "program": "The DFT code for the forces and phonopy 4.13 for the interpolation, with our own scripts for the force constants and sums", "known_error": "In our tests of r²SCAN on insulators without moments, the highest optical frequency at Γ, without any longitudinal shift, was typically 1.3% from the measured one (91 crystals) and the entropy at 298 K 1.2% (62), with nine in ten within about 6 and 4%, but one soft polar mode was 30% too low."}, "notes": ["The force constants are from frozen waves at 4 distinct wavevectors, on a superlattice that is at least 6 Å across.", "The LO–TO splitting is from Born charges and ε∞ found by perturbation theory with r²SCAN.", "On a superlattice under 10 Å across the displacements may be off by 5% or more, since it has few of the long waves on which they rest.", "The sums over the modes are given whether or not the crystal survives to each temperature, and leave out anharmonicity and thermal expansion.", "An instability between the calculated wavevectors could be missed, as could a weak one to a uniform strain.", "The Debye temperature is that of a Debye spectrum with the same mean frequency, and can lie far from the usual one, which rests on the sound waves.", "The dispersion's lines are in the reciprocal axes of the conventional cell, and run from Γ up to the wave that doubles the primitive cell. A point with * is interpolated, which is least sure for the lowest branches, and can make a real mode imaginary. At ζ = 0 the longitudinal modes have their shift for that direction. On a superlattice under 10 Å across, a low mode with * can be off by half or more, as one was in our test of HfVGe."], "values": {"has_imaginary_modes": false, "highest_frequency_cm-1": 663, "optical_frequencies_at_gamma_cm-1": [50, 50, 61, 61, 83, 83, 100, 100, 106, 106, 108, 108, 110, 110, 111, 112, 128, 186, 225, 242, 268, 293, 293, 294, 294, 323, 346, 346, 347, 347, 429, 429, 429, 429, 485, 486, 499, 632, 663], "frequencies_at_zone_boundary_cm-1": {"A": [29, 29, 29, 29, 60, 60, 75, 75, 75, 75, 103, 103, 103, 103, 109, 109, 109, 109, 140, 140, 201, 201, 260, 260, 294, 294, 294, 294, 346, 346, 346, 346, 429, 429, 429, 429, 485, 485, 498, 498, 663, 663], "M": [50, 76, 81, 86, 92, 95, 116, 118, 121, 141, 142, 149, 153, 154, 158, 175, 177, 179, 181, 191, 212, 219, 267, 271, 325, 331, 338, 341, 357, 365, 379, 381, 456, 467, 484, 484, 520, 529, 544, 544, 599, 601], "L": [59, 59, 84, 84, 104, 104, 106, 106, 132, 132, 147, 147, 154, 154, 164, 164, 178, 178, 188, 188, 215, 215, 269, 269, 328, 328, 340, 340, 361, 361, 380, 380, 461, 461, 484, 484, 525, 525, 544, 544, 600, 600]}, "dispersion_cm-1": {"(ζ, 0, 0)": {"ζ = 0": [0, 0, 0, 50, 50, 61, 61, 83, 83, 100, 100, 106, 106, 108, 108, 110, 110, 111, 112, 128, 186, 225, 242, 268, 293, 294, 294, 323, 346, 346, 347, 347, 398, 429, 429, 429, 485, 486, 499, 541, 632, 663], "ζ = 1/4*": [66, 69, 80, 81, 83, 83, 90, 103, 110, 125, 125, 126, 132, 136, 138, 156, 156, 161, 171, 175, 191, 203, 249, 255, 333, 335, 336, 345, 345, 347, 369, 382, 420, 435, 457, 457, 483, 487, 528, 542, 611, 619], "ζ = 1/2": [50, 76, 81, 86, 92, 95, 116, 118, 121, 141, 142, 149, 153, 154, 158, 175, 177, 179, 181, 191, 212, 219, 267, 271, 325, 331, 338, 341, 357, 365, 379, 381, 456, 467, 484, 484, 520, 529, 544, 544, 599, 601]}, "(ζ, ζ, 0)": {"ζ = 0": [0, 0, 0, 50, 50, 61, 61, 83, 83, 100, 100, 106, 106, 108, 108, 110, 110, 111, 112, 128, 186, 225, 242, 268, 293, 294, 294, 323, 346, 346, 347, 347, 398, 429, 429, 429, 485, 486, 499, 541, 632, 663], "ζ = 1/3*": [49, 56, 72, 72, 126, 126, 127, 143, 151, 155, 155, 166, 167, 167, 170, 170, 186, 188, 190, 190, 192, 192, 263, 263, 336, 336, 347, 347, 424, 425, 436, 436, 439, 439, 450, 453, 514, 514, 526, 527, 596, 596], "ζ = 1/2": [50, 76, 81, 86, 92, 95, 116, 118, 121, 141, 142, 149, 153, 154, 158, 175, 177, 179, 181, 191, 212, 219, 267, 271, 325, 331, 338, 341, 357, 365, 379, 381, 456, 467, 484, 484, 520, 529, 544, 544, 599, 601]}, "(0, 0, ζ)": {"ζ = 0": [0, 0, 0, 50, 50, 61, 61, 83, 83, 100, 100, 106, 106, 108, 108, 110, 110, 111, 112, 145, 186, 226, 242, 268, 293, 293, 294, 294, 346, 346, 347, 347, 429, 429, 429, 429, 485, 486, 497, 499, 663, 663], "ζ = 1/4*": [15, 15, 30, 42, 42, 67, 67, 81, 81, 87, 101, 101, 105, 105, 109, 109, 110, 110, 129, 144, 190, 216, 250, 266, 293, 293, 294, 294, 346, 346, 347, 347, 429, 429, 429, 429, 485, 486, 498, 498, 663, 663], "ζ = 1/2": [29, 29, 29, 29, 60, 60, 75, 75, 75, 75, 103, 103, 103, 103, 109, 109, 109, 109, 140, 140, 201, 201, 260, 260, 294, 294, 294, 294, 346, 346, 346, 346, 429, 429, 429, 429, 485, 485, 498, 498, 663, 663]}}, "density_of_states": {"bin_width_cm-1": 40, "percent_of_modes": [0, 8, 12, 16, 13, 3, 5, 1, 12, 6, 3, 6, 6, 5, 1, 3, 0]}, "mean_frequency_cm-1": 271, "mean_frequency_by_element_cm-1": {"La": 141, "Zn": 158, "N": 427}, "debye_temperature_of_the_mean_frequency_K": 520, "widest_gap_cm-1": 52, "branch_groups": [{"branches": 22, "range_cm-1": [0, 226], "kinetic_energy_percent": {"Zn": 70, "La": 26}}, {"branches": 2, "range_cm-1": [242, 271], "kinetic_energy_percent": {"Zn": 93}}, {"branches": 16, "range_cm-1": [293, 544], "kinetic_energy_percent": {"N": 95}}, {"branches": 2, "range_cm-1": [596, 663], "kinetic_energy_percent": {"N": 94}}], "zero_point_energy_meV_per_atom": 50.4, "vibrational_free_energy_meV_per_atom": {"50 K": 50, "100 K": 47, "200 K": 34, "298 K": 12, "600 K": -96, "1000 K": -295}, "vibrational_entropy_J_per_K_mol_atoms": {"50 K": 2.3, "100 K": 7.8, "200 K": 17.8, "298 K": 25.6, "600 K": 41.5, "1000 K": 53.9}, "isochoric_heat_capacity_J_per_K_mol_atoms": {"50 K": 5.0, "100 K": 11.1, "200 K": 17.9, "298 K": 21.0, "600 K": 23.8, "1000 K": 24.5}, "isochoric_specific_heat_at_298_K_J_per_g_K": 0.391, "mean_on_site_force_constant_N_per_m": {"La": 199, "Zn": 123, "N": 160}, "rms_displacement_along_one_axis_at_298_K_Å": {"La": 0.071, "Zn": 0.092, "N": 0.075}, "rms_displacement_along_one_axis_at_0_K_Å": {"La": 0.033, "Zn": 0.045, "N": 0.056}, "rms_displacement_by_axis_at_298_K_Å": {"La": {"c": 0.088, "perpendicular to c": 0.061}, "Zn": {"c": 0.085, "perpendicular to c": 0.095}, "N": {"c": 0.076, "perpendicular to c": 0.075}}}, "structure": {"cell": {"a": 3.494, "c": 17.623}, "sites": [["La", "2a", 0, 0, 0], ["Zn", "2c", "1/3", "2/3", 0.25], ["Zn", "4f", "1/3", "2/3", 0.6367], ["N", "2d", "1/3", "2/3", 0.75], ["N", "4f", "1/3", "2/3", 0.0876]], "relaxed_in": "r²SCAN", "starting_structure": "a guess, made by putting other elements into a structure that a learned potential had relaxed, and scaling its cell"}, "ground_state": {"method": "r²SCAN", "program": "dft", "energy_above_hull_meV_per_atom": 14, "magnetic_order": "none"}, "notes_on_the_results": {"notes": ["The optical frequencies at Γ are without the shift of the longitudinal modes, which takes none above the highest.", "The zone's boundary is listed only where a wave doubles the cell. The softest mode there has 50% of its kinetic energy on Zn, 40% on La and 10% on N, and moves the atoms mostly perpendicular to c.", "The remaining notes are on the crystal's structure and ground state.", "At its size, the gap in r²SCAN is typically 20 to 40% too narrow, by our tests, and can be under half the real one."]}, "run_times": {"this_property": ["r²SCAN single point (14 atoms, 200 k-points): 16 s on 4 vCPUs (AMD EPYC).", "r²SCAN single point, 29 runs: from 14 s (14 atoms, 200 k-points) to 39 s (28 atoms, 100 k-points) on 16 vCPUs (AMD EPYC), summing to 12 min.", "r²SCAN DFPT permittivity and Born charges with their ground state (14 atoms, 162 k-points, 588-point k-mesh for the density and further k-points of its own for the field's response): 58 s on 16 vCPUs (AMD EPYC).", "phonopy, phonon spectrum and thermal properties from given force constants (14 atoms): 3 s on 4 vCPUs (AMD EPYC).", "phonopy, phonon density of states from given force constants (14 atoms): 2 s on 4 vCPUs (AMD EPYC).", "phonopy, phonon dispersion from given force constants (14 atoms): 2 s on 4 vCPUs (AMD EPYC).", "Together these used 3.5 vCPU-hours."]}}